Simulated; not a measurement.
{"formula": "Ge2OF5", "space_group": "C2/m", "property": "orbital make-up of the electronic states", "method": {"name": "r²SCAN, with Löwdin's projections of the states", "program": "our DFT code", "known_error": "In our tests on 61 crystals, our DFT code and VASP agreed within 0.05 eV on a centre and 1 point on a share nine times in ten, but another choice of orbitals often changes a share by 10 to 60% of itself, and typically moves a centre by 0.1 eV, or by 0.3 for an early metal's d and 0.7 for a metal's p."}, "notes": ["Our DFT code projects the states on free atoms' orbitals, made orthogonal by Löwdin's method, and our own script averages over energy, so counts and shares are approximate.", "A shell's centre is the mean energy of the middle 80% of its filled states, over all its element's atoms, and its marks are the means around their 10% and 90% points. Its count includes its share of the bonds, so a formally empty shell has one too.", "What a shell has below the lowest energy that is counted, as in the 2s bands of N, O and F, is left out, so its count can be short.", "Energies are from the valence-band top, and states are counted down to −12 eV, or −17 for Ge 4s. A shell may have gaps between its marks, so its centre is a mean and needn't be a level. Weight in a distant band can pull a mark far out, and the centre too.", "The shares of the highest filled and the lowest empty state are means over any states that are degenerate with them. Those within 0.3 eV can differ, since a flatter band nearby can outweigh that state.", "The rest of the states lies in shells that aren't named, such as most elements' outer s, or in no orbital, as between the atoms.", "The remaining notes are on the crystal's structure and ground state.", "The gap of a halide in r²SCAN is typically 25 to 35% too narrow, by our tests."], "values": {"filled_shells": {"Ge 4s": {"electrons_per_atom": 0.9, "centre_eV": -5.71, "lower_mark_eV": -8.9, "upper_mark_eV": -0.2}, "Ge 4p": {"electrons_per_atom": 0.8, "centre_eV": -4.93, "lower_mark_eV": -6.7, "upper_mark_eV": -2.8}, "O 2p": {"electrons_per_atom": 5.0, "centre_eV": -2.81, "lower_mark_eV": -7.0, "upper_mark_eV": -0.8}, "F 2p": {"electrons_per_atom": 5.6, "centre_eV": -3.12, "lower_mark_eV": -6.0, "upper_mark_eV": -1.6}}, "shares_within_0.3_eV_of_the_valence_band_top_percent": {"F 2p": 48, "Ge 4s": 44, "O 2p": 3, "Ge 4p": 1, "the rest": 3}, "shares_within_0.3_eV_of_the_conduction_band_bottom_percent": {"Ge 4s": 44, "Ge 4p": 19, "F 2p": 17, "O 2p": 1, "the rest": 19}, "shares_of_the_highest_filled_state_percent": {"F 2p": 47, "Ge 4s": 45, "O 2p": 5, "Ge 4p": 1, "the rest": 3}, "shares_of_the_lowest_empty_state_percent": {"Ge 4s": 43, "Ge 4p": 20, "F 2p": 17, "the rest": 20}}, "structure": {"cell": {"a": 8.509, "b": 6.208, "c": 7.698, "beta": 116.32}, "sites": [["Ge", "2a", 0, 0, 0], ["Ge", "2c", 0, 0, 0.5], ["Ge", "4i", 0.4726, 0, 0.1728], ["O", "4g", 0, 0.3064, 0], ["F", "4i", 0.1076, 0, 0.2548], ["F", "4i", 0.2173, 0, 0.9933], ["F", "4i", 0.3032, 0, 0.6531], ["F", "8j", 0.0838, 0.2977, 0.7024]], "relaxed_in": "r²SCAN", "starting_structure": "a guess, made by putting other elements into another crystal's structure, and relaxing or resizing it with learned potentials"}, "ground_state": {"method": "r²SCAN", "program": "our DFT code", "energy_above_hull_meV_per_atom": 0, "magnetic_order": "none"}, "run_times": {"this_property": ["Our DFT code, r²SCAN single point with density of states (16 atoms, 6×6×6 k-mesh, 12×12×12 k-mesh for the density of states): 38 s on 16 vCPUs (AMD EPYC)."]}}